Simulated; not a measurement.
{"reaction": "Cu(P(CH3)3)(acac) + BH3 → CuH(P(CH3)3) + BH2OC(CH3)(CHC(CH3)(O))", "what": "Exchange of ligands in the gas: acac on Cu changes places with H on the B of BH3.", "abbreviations": {"acac": "acetylacetonate, C5H7O2"}, "about": "One reaction of two uncharged molecules in the gas. The first is a precursor for atomic layer or chemical vapour deposition, a fragment of one or the product of its earlier exchanges, and the other a co-reactant, etchant, by-product or radical that it may meet. Such reactions run where doses overlap, and are only analogues of those on a surface. The reaction was listed by rule, so the same pair may react faster in another way, and its molecules may never have been made. Each is taken as a monomer, though some, such as BH3 and many of Al's, dimerise. Formulas show which atoms are joined, and no multiple bonds.", "method": {"program": "PySCF 2.15.1, in Gaussian basis sets with density fitting. Elements beyond Kr have scalar-relativistic core potentials, and lighter ones no relativity.", "search": "The learned potential OrbMol-v2 searched each molecule's shapes, conformers and spins. It sought the path from random guesses with the bonds half made, and by drawing the free molecules together, and followed each saddle down on both sides. Isomers of one complex are taken to interconvert freely.", "structures": "The lowest few forms of each molecule and the lowest path's saddles were relaxed in ωB97X-D3(BJ), in def2-TZVP with def2-SVP on C and H. So were that path's intermediates, and the reactants' complex and the deepest one where the potential binds them by over 34 kJ/mol, in one whole spin. That functional also gave the harmonic vibrations (by finite differences), the dipoles, the Mayer bond orders and the Hirshfeld charges, whose free atoms are spherical, spin-restricted Hartree–Fock ones.", "energies": "Single points on those structures in def2-TZVPD, with no counterpoise correction. ωB97M-V is the main method, and each molecule has the spin that is lowest in it. Open shells are unrestricted, and so is a singlet saddle, pair's complex or molecule with a partly filled d shell, where ωB97X-D3(BJ) finds that lower. Those states were tested for stability only in that functional, from which the others start. The d⁰ molecules of Cr, Ru and Os were tested too, unless a doubt says otherwise, but are taken as open shells only where all four functionals prefer that by 8 kJ/mol or more, since exact exchange favours it. Other singlet molecules are restricted and untested. r²SCAN has no exact exchange, and usually puts barriers too low. Spin–orbit coupling is left out, but for the levels of free O, OH and halogen atoms, which are from separate first-order PBE0 runs in our DFT code.", "thermal_terms": "Ideal gases at 1 bar, of rigid rotors with unscaled harmonic vibrations, each in one conformer. The entropy of modes under about 100 cm⁻¹ is damped by Grimme's formula. All the methods share these terms.", "rates": "Transition-state theory from the free reactants over each saddle, with Eckart's tunnelling. That is in series with their meeting, as hard spheres 5 Å across, and with the products' parting, by detailed balance with such a meeting (or for a single product, with its falling apart at kT/h). They're forward rates, in the limit of high pressure, with any complex in a steady state. An error of 10 kJ/mol changes one eightfold at 300 °C. The shared entropies' error can be tenfold too, and isn't in the spread."}, "known_errors": ["Against measurements on small molecules, ωB97M-V missed three of our five marks. Its reaction enthalpies are off by 7 kJ/mol on average (8%) in 27 cases with no transition metal, which passed, and by 20 (24%) in 14 with one, which missed. Its 16 rates of abstraction are off threefold on average, which passed. Its 12 other rates are off twentyfold, and their changes between like cases by 106%, which missed. The worst are its only two of transition metals: Ti(NMe2)4 with NH3 is ten million times too slow, for no known reason, and Fe(CO)4 with H2, which changes spin, 20,000 times too fast. Its 20 activation energies are off by 7 kJ/mol (42%), which missed. In that order CCSD(T), which lacks that Ti case, is off by 6%, 16%, elevenfold, eightfold and 21%. Four more cases have no calculated rate. Nearly all the rates are of silanes and germanes, and none is of Mo, W, Ru, Rh or Ir, nor of an exchange between centres, a silylation, an addition to an oxo or a transfer of O.", "In 47 random cases with a rate, most of them small, a separate search from other random starts gave one over ten times higher in 1 (2%), by 300,000 times, and over ten times lower in 2.", "DFT refines only the potential's lowest saddle for a stage, unless that fails. "], "molecules": {"Cu(P(CH3)3)(acac)": {"spin": "singlet", "reacting_bonds": ["Cu–O 1.99 Å, order 0.41; summed over that group's 2 donor atoms, 0.83"], "charges_e": ["Cu +0.29"], "dipole_D": 3.92, "symmetry_number": 1}, "BH3": {"spin": "singlet", "reacting_bonds": ["B–H 1.20 Å, order 0.98"], "charges_e": ["B +0.18"], "dipole_D": 0.0, "symmetry_number": 6}, "CuH(P(CH3)3)": {"spin": "singlet", "reacting_bonds": ["Cu–H 1.54 Å, order 0.95"], "charges_e": ["Cu +0.06"], "dipole_D": 7.26, "symmetry_number": 3}, "BH2OC(CH3)(CHC(CH3)(O))": {"spin": "singlet", "reacting_bonds": ["B–O 1.53 Å, order 0.79; summed over that group's 2 donor atoms, 1.58"], "charges_e": ["B +0.06"], "dipole_D": 5.1, "symmetry_number": 1}}, "reaction_enthalpy_at_298_K_kJ_mol": {"ωB97M-V": -56.9, "PW6B95-D3(BJ)": -61.7, "PBE0-D3(BJ)": -62.3, "r²SCAN-D4": -49.9, "range": "12.4 kJ/mol, 21% of their mean size", "signs": "agree"}, "of_which_zero_point_kJ_mol": 11.1, "reaction_entropy_at_298_K_J_mol_K": -2.8, "ωB97M-V_reaction_free_energy_at_1_bar_kJ_mol": {"100 °C": -56.8, "200 °C": -57.7, "300 °C": -58.6, "400 °C": -59.7}, "paths": [{"whole_spin": "singlet", "tries": 240, "path": "The lowest found. A lower one may exist.", "stages": [{"saddle_between": "the reactants' complex and the products' complex, by descents on the potential, whose saddle is like this one", "imaginary_mode_cm-1": "51i", "enthalpy_over_the_free_reactants_at_298_K_kJ_mol": {"ωB97M-V": 8.3, "PW6B95-D3(BJ)": 8.3, "PBE0-D3(BJ)": 12.4, "r²SCAN-D4": 18.5, "range": "10.2 kJ/mol, 86% of their mean size", "signs": "agree"}, "of_which_zero_point_kJ_mol": 7.2, "entropy_at_298_K_J_mol_K": -159.6, "parting": ["Cu–O 2.66 Å, order 0.04", "B–H 3.68 Å, order 0.00"], "forming": ["Cu–H 1.55 Å, order 0.98", "B–O 1.36 Å, order 1.31; summed over that group's 2 donor atoms, 1.34"], "charge_on_the_first_reactants_atoms_e": 0.27, "structure_Å": "Cu 0.00 0.00 0.00; C -1.49 3.17 -1.09; H -2.08 2.69 -1.88; H -1.58 4.27 -1.16; H -1.87 2.85 -0.11; C -0.05 2.73 -1.18; O 0.30 1.82 -1.92; C 0.90 3.47 -0.30; H 0.50 4.33 0.23; C 2.18 3.15 -0.06; C 3.09 3.91 0.84; H 3.99 4.22 0.29; H 3.42 3.26 1.67; H 2.60 4.80 1.26; O 2.80 2.08 -0.67; C -0.85 -2.34 -2.18; H -1.55 -1.62 -2.62; H -0.58 -3.10 -2.93; H -1.36 -2.84 -1.34; P 0.62 -1.45 -1.57; C 1.37 -0.85 -3.11; H 0.71 -0.10 -3.55; H 2.33 -0.36 -2.89; H 1.54 -1.68 -3.81; C 1.72 -2.81 -1.05; H 1.28 -3.32 -0.18; H 1.88 -3.53 -1.86; H 2.69 -2.40 -0.74; B 2.76 0.83 -0.14; H 2.24 0.64 0.93; H 3.34 -0.02 -0.76; H -0.69 0.78 1.15"}], "lowest_complexes_found": [{"what": "the reactants' complex", "enthalpy_over_the_free_reactants_at_298_K_kJ_mol": {"ωB97M-V": -116.5, "PW6B95-D3(BJ)": -122.6, "PBE0-D3(BJ)": -123.7, "r²SCAN-D4": -115.4, "range": "8.3 kJ/mol, 7% of their mean size", "signs": "agree"}, "entropy_at_298_K_J_mol_K": -161.8, "parting": ["Cu–O 1.95 Å, order 0.48; summed over that group's 2 donor atoms, 0.64", "B–H 1.22 Å, order 0.88"], "forming": ["Cu–H 2.78 Å, order 0.00", "B–O 1.59 Å, order 0.59"], "charge_on_the_first_reactants_atoms_e": 0.4}]}], "rates": {"°C": [100, 200, 300, 400], "log10_rate_constant_cm3_per_molecule_and_s": {"ωB97M-V": [-15.9, -15.5, -15.2, -15.0], "PW6B95-D3(BJ)": [-15.9, -15.5, -15.2, -15.0], "PBE0-D3(BJ)": [-16.5, -16.0, -15.6, -15.3], "r²SCAN-D4": [-17.4, -16.6, -16.1, -15.8], "range": [1.5, 1.1, 0.9, 0.8]}, "ωB97M-V_log10_chance_per_collision": [-6.7, -6.4, -6.1, -5.9], "ωB97M-V_limited_at_300_°C_by": "a saddle", "ωB97M-V_tunnelling_factor_at_the_highest_saddle": [1.0, 1.0, 1.0, 1.0]}, "run_times": ["search over shapes, conformers and spins, with the learned potential OrbMol-v2 (28 atoms): 76 s on 16 vCPUs (AMD EPYC).", "ωB97X-D3(BJ) relaxations and vibrations, and single points in four functionals, in PySCF (28 atoms): 3,054 s on 16 vCPUs (AMD EPYC).", "search over shapes, conformers and spins, with the learned potential OrbMol-v2, 3 runs (4 to 17 atoms): 12 to 53 s each on 4 vCPUs (AMD EPYC, Intel Xeon).", "ωB97X-D3(BJ) relaxations and vibrations, and single points in four functionals, in PySCF (4 atoms): 14 s on 4 vCPUs (AMD EPYC).", "ωB97X-D3(BJ) relaxations and vibrations, and single points in four functionals, in PySCF, 2 runs (15 to 17 atoms): 425 to 438 s each on 8 vCPUs (AMD EPYC, Intel Xeon).", "search for a reaction's path, with the learned potential OrbMol-v2, 2 runs (32 atoms): 1,762 to 1,795 s each on 16 vCPUs (Intel Xeon).", "ωB97X-D3(BJ) saddle search and vibrations, and single points in four functionals, in PySCF (32 atoms): 4,248 s on 16 vCPUs (AMD EPYC).", "ωB97X-D3(BJ) relaxation of a complex, its vibrations, and single points in four functionals, in PySCF (32 atoms): 4,680 s on 16 vCPUs (AMD EPYC)."]}